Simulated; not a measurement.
{"material": "amorphous Al₅₉Sc₂₀Si₁₆Sr₅ oxide", "family": "silicate, aluminate and oxynitride glasses", "design": {"Al": 59, "Mg": 0, "Sr": 5, "La": 0, "Y": 0, "Sc": 20, "Ta": 0, "Ti": 0, "nitrogen": 0}, "nominal_atomic_percent": {"Al": 23.09, "Sc": 7.83, "Si": 6.26, "Sr": 1.96, "O": 60.86}, "method": "One small cell of this glass, which a learned potential quenched from the melt. r²SCAN in the DFT code relaxed the atoms without spin, in a cell whose volume the potential had set, and HSE06 was run on the result. A gap lies between a cell's highest filled and lowest empty levels at Γ, so tail and defect states count. The formation energy is from the elements' crystals and O₂ and N₂ molecules, with no correction. The quench is many orders of magnitude faster than any real melt's, and the glass has no hydrogen or pores, so a deposited film may be denser or lighter. This composition may crystallise or unmix when it is really melted.", "check_against_measurements": "None of these values has been checked against measurements.", "atoms_in_the_cell": {"Al": 18, "O": 48, "Sc": 6, "Si": 5, "Sr": 2}, "shows_crystalline_order": false, "formation_energy_ev_per_atom": -3.227, "r2scan_gap_ev": 4.451, "hse06_gap_ev": 5.588, "relaxation": {"converged": true, "steps": 7, "energy_change_ev": -0.079, "largest_force_left_ev_per_angstrom": 0.032}, "structure_from_the_learned_potential": {"cubic_cell_side_angstrom": 9.967, "positions_angstrom": {"Al": [[3.502, 6.766, 9.956], [0.4, 5.813, 4.122], [1.956, 9.255, 8.851], [6.582, 7.073, 0.768], [8.029, 9.351, 9.213], [8.304, 8.081, 3.318], [4.625, 8.265, 2.446], [0.058, 3.155, 2.199], [6.329, 0.258, 4.169], [1.59, 8.539, 3.111], [4.853, 5.985, 7.141], [5.869, 2.706, 6.444], [5.052, 0.652, 8.954], [7.73, 2.924, 4.029], [9.528, 7.155, 9.389], [6.763, 1.281, 1.368], [0.703, 1.305, 4.083], [0.03, 0.065, 1.114]], "O": [[4.185, 5.678, 8.752], [1.903, 2.461, 4.962], [1.633, 0.58, 0.194], [2.772, 5.73, 1.176], [0.186, 6.148, 0.642], [6.393, 9.56, 8.551], [3.411, 2.368, 2.881], [8.597, 3.552, 1.326], [8.216, 0.505, 0.655], [4.423, 7.023, 3.683], [9.939, 8.88, 9.621], [1.738, 9.857, 4.194], [1.145, 3.607, 0.728], [6.237, 2.902, 0.872], [1.706, 3.924, 7.696], [6.045, 7.191, 6.741], [7.095, 1.475, 3.136], [4.425, 2.711, 5.381], [3.646, 2.497, 9.851], [1.814, 6.959, 4.028], [5.267, 0.524, 0.788], [6.928, 7.919, 2.247], [2.277, 7.505, 8.927], [2.894, 8.784, 1.955], [8.892, 6.663, 4.123], [0.775, 4.796, 2.754], [6.571, 5.327, 0.648], [4.874, 7.544, 0.778], [7.558, 9.037, 4.612], [3.377, 6.333, 6.119], [1.294, 9.495, 7.196], [0.184, 1.799, 7.909], [0.47, 1.399, 2.289], [5.582, 2.126, 8.106], [6.932, 4.235, 3.164], [3.545, 0.008, 8.37], [9.736, 1.05, 5.575], [7.472, 3.086, 5.735], [7.799, 7.59, 9.585], [9.853, 8.739, 2.477], [4.883, 9.737, 3.379], [5.698, 4.446, 7.131], [9.495, 2.915, 3.947], [0.494, 5.071, 5.688], [8.613, 9.563, 7.489], [3.175, 4.693, 4.127], [9.72, 6.426, 7.834], [5.918, 0.706, 5.833]], "Sc": [[1.78, 2.499, 9.154], [3.383, 0.961, 1.521], [6.809, 9.019, 6.623], [5.089, 3.758, 9.23], [1.587, 5.879, 7.397], [0.417, 3.132, 6.226]], "Si": [[1.289, 5.174, 1.224], [9.934, 0.416, 7.04], [7.123, 4.113, 1.565], [3.311, 3.092, 4.299], [3.297, 6.248, 4.463]], "Sr": [[3.407, 0.302, 5.849], [7.89, 5.627, 6.23]]}}, "structure_relaxed_by_dft": {"cubic_cell_side_angstrom": 9.967, "positions_angstrom": {"Al": [[3.5, 6.766, 9.953], [0.404, 5.807, 4.132], [1.957, 9.245, 8.865], [6.597, 7.094, 0.763], [8.064, 9.345, 9.2], [8.316, 8.07, 3.304], [4.64, 8.268, 2.436], [0.032, 3.16, 2.214], [6.327, 0.248, 4.151], [1.599, 8.542, 3.091], [4.854, 5.991, 7.141], [5.848, 2.712, 6.453], [5.084, 0.6, 8.926], [7.711, 2.933, 4.038], [9.555, 7.149, 9.422], [6.778, 1.324, 1.352], [0.694, 1.29, 4.085], [0.035, 0.08, 1.105]], "O": [[4.188, 5.677, 8.75], [1.911, 2.459, 4.944], [1.642, 0.598, 0.202], [2.775, 5.712, 1.164], [0.179, 6.183, 0.727], [6.431, 9.541, 8.527], [3.408, 2.369, 2.862], [8.545, 3.503, 1.363], [8.223, 0.519, 0.631], [4.422, 7.063, 3.708], [9.953, 8.889, 9.609], [1.731, 9.841, 4.194], [1.08, 3.635, 0.722], [6.185, 2.941, 0.887], [1.699, 3.937, 7.7], [6.05, 7.192, 6.721], [7.087, 1.483, 3.131], [4.436, 2.673, 5.356], [3.583, 2.537, 9.848], [1.814, 6.955, 4.013], [5.292, 0.546, 0.751], [6.916, 7.927, 2.254], [2.241, 7.479, 8.94], [2.903, 8.785, 1.934], [8.89, 6.647, 4.116], [0.792, 4.772, 2.776], [6.604, 5.354, 0.667], [4.882, 7.55, 0.764], [7.572, 9.037, 4.59], [3.372, 6.35, 6.118], [1.316, 9.495, 7.201], [0.202, 1.802, 7.888], [0.441, 1.406, 2.304], [5.54, 2.117, 8.11], [6.906, 4.256, 3.193], [3.567, 9.922, 8.399], [9.735, 1.052, 5.573], [7.446, 3.078, 5.744], [7.823, 7.591, 9.583], [9.864, 8.739, 2.458], [4.881, 9.761, 3.335], [5.675, 4.438, 7.134], [9.478, 2.937, 3.968], [0.506, 5.08, 5.703], [8.645, 9.545, 7.476], [3.21, 4.695, 4.136], [9.713, 6.397, 7.873], [5.914, 0.647, 5.834]], "Sc": [[1.736, 2.533, 9.174], [3.428, 0.979, 1.504], [6.851, 9.009, 6.602], [5.049, 3.745, 9.235], [1.572, 5.888, 7.394], [0.446, 3.129, 6.216]], "Si": [[1.289, 5.179, 1.252], [9.956, 0.414, 7.033], [7.088, 4.129, 1.593], [3.321, 3.087, 4.285], [3.302, 6.262, 4.464]], "Sr": [[3.42, 0.224, 5.848], [7.883, 5.619, 6.245]]}}, "run_times": ["a learned potential's quench at 7 K/ps in LAMMPS, 4 melts to a run, 4 runs (401 atoms): 3,171 to 3,285 s each on 4 vCPUs (AMD EPYC).", "a learned potential's quench of 6 small cells in LAMMPS (79 atoms): 360 s on 4 vCPUs (AMD EPYC).", "r²SCAN relaxation, 6 runs (77 to 82 atoms): 17 to 77 s each on 16 vCPUs (AMD EPYC).", "r²SCAN single point, 6 runs (77 to 82 atoms): 6 to 11 s each on 16 vCPUs (AMD EPYC).", "HSE06 single point, 6 runs (77 to 82 atoms): 15 to 24 s each on 16 vCPUs (AMD EPYC, Intel Xeon)."]}